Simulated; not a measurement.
{"what": "One Ar atom of 25 eV hits bare α-quartz SiO₂(0001), closed by siloxane bridges, along the normal, as an ion from a plasma would", "aimed_at": "point 1 of an evenly scattered sequence", "series": "Other records change one of the energy, the projectile, the angle, the aim and the surface.", "method": "Born–Oppenheimer dynamics on r²SCAN forces from plane-wave PAW DFT in VASP, at a cutoff of 400 eV, with the PAW files Si_GW, O_GW_new, H_GW and Ar_GW, the Γ point, Gaussian smearing of 0.08 eV and no dipole correction. Our script moved the atoms by velocity Verlet, with a varying time step. The slab was relaxed in r²SCAN, to forces of 0.03 eV/Å, and starts at rest, with no thermal or zero-point motion. The Ar arrives as a neutral atom with 25 eV far from the surface, and stands for an ion that has been neutralised on its way in. The atoms at the slab's back are on weak springs, with friction and a mass of at least 16 daltons, so that they take up the shock as a deep solid would. Atoms over 4.8 Å to the side of the first contact have a weaker friction, which takes up what would have spread sideways, unless the projectile has touched them or they're off their sites. Spin-polarised states are tried as atoms come loose. They're also tried every 70 steps while a bond is broken. From 234 fs on, up to 32 more trials come every four steps while a recoil of B, C, N, O, S, Se, Mo or W that has been torn from its bonds has no moment, or has come back with a high spin (when a lower one is tried), and up to 20 of them every ten steps while a bond is broken and there's no spin. A torn recoil counts as loose. If a trial's state is lower, and the atom or group that gains the moment is loose, that gets the difference back as motion, having been pulled back by too high a state. Otherwise the difference is lost. Whatever comes clear of the slab is taken out of the cell, and its energy is corrected for the rest of its way by calculating it and the slab apart. The run ends 60 fs after the last atom had 1 eV or was on its way out, or at a limit of time or steps. It goes on for up to 510 fs after the hardest collision while a halogen, or a projectile heavier than He, is driven in and most of the energy is potential, since it may then rebound. This one first stopped at 234 fs, and was continued in case a displaced atom had been slow only at its turning point. If a bond has changed, an atom other than H is over 2 Å from its place, or the slab has gained or lost an atom, it's then relaxed with its back held, which is a sudden quench.", "surface": "The slab was cut from the bulk crystal, with five planes of Si. Its lowest layers are held at the bulk's places, and their cut bonds are capped with OH. Its top was annealed with the learned potential PET-MAD-S 1.6, and r²SCAN+rVV10 then chose among several forms. Its highest filled level lies at its back. The cell is Si₃₅O₇₇H₁₄, over 144 Å², and 7.9 Å thick. Here only 49 atoms count as its back, and the rest are free.", "known_errors": "This is one trajectory, and no yield or mean. The first collision changes smoothly with the aim and the energy, but what leaves and what damage stays can change wholly with a shift of a few tenths of an Å, as a real surface's vibrations would bring. The surface is undamaged, where one under a plasma is soon disordered. The electrons stay in their ground state, so an ion's neutralisation energy and any heating of the electrons are left out. Along the part of its path that lies no more than 1 Å outside the slab, Lindhard and Scharff's formula puts the projectile's loss to them at 1.8 eV (7% of its energy), which is only a rough guide for so slow an atom, and ignores the slab's gap, which should lessen it. The usual cells' sizes and frictions were tested with the learned potential NEP89 and a ZBL repulsion, on 780 impacts of Ar at 25 to 75 eV on 13 surfaces, against cells of about 800 to 1,500 atoms, which for the amorphous ones were wider but no deeper. The projectile's fate was the same in 97%, and the energy that it kept differed by a mean 0.4% of the impact's. Where either cell lost an atom off its top, both lost as many in about 70%. The counts of broken bonds differed by 28% of their mean. This sort of impact hasn't been checked against measurements.", "depths": "Depths count down from the host's top, which is the highest atom of its own elements in the slab at rest, outside any loose molecule, and are negative above that. Bonds are judged by distance.", "first_atoms_near_the_line_of_flight_in_r²SCAN": [{"atom": "O", "depth_Å": 0.0, "off_the_line_by_Å": 1.66, "bonded_to": "2 Si", "its_shortest_bond_Å": 1.61, "Bader_charge_e": -1.6}, {"atom": "O", "depth_Å": 0.24, "off_the_line_by_Å": 1.59, "bonded_to": "2 Si", "its_shortest_bond_Å": 1.61, "Bader_charge_e": -1.61}, {"atom": "O", "depth_Å": 2.27, "off_the_line_by_Å": 1.98, "bonded_to": "2 Si", "its_shortest_bond_Å": 1.63, "Bader_charge_e": -1.62}, {"atom": "O", "depth_Å": 3.86, "off_the_line_by_Å": 1.24, "bonded_to": "2 Si", "its_shortest_bond_Å": 1.61, "Bader_charge_e": -1.62}], "outcome_in_r²SCAN": "The Ar is still trapped at the end, and once relaxed lies 1.7 Å beneath the host's top, 2.63 Å from the nearest O. Nothing leaves within 534 fs. Once relaxed, the slab's remaining atoms are within 0.4 Å of their places, and no bond between them is broken or new.", "the_trajectory_in_r²SCAN": {"fs": 534, "steps": 201, "the_projectile's_greatest_depth_Å": 4.35, "its_closest_approaches_Å": {"O": 1.9, "Si": 2.28}, "greatest_kinetic_energy_of_one_of_the_slab's_atoms_eV": {"Si": {"in_the_trajectory": 1.11, "from_a_head-on_collision_of_two_free_atoms": 24.24}, "O": {"in_the_trajectory": 3.05, "from_a_head-on_collision_of_two_free_atoms": 20.42}}, "where_the_energy_is_at_the_end_eV": {"the_motion_of_all_that_left": 0.0, "the_motion_of_all_that_stayed": 2.56, "potential_energy": 4.93, "taken_up_by_friction": 17.86, "lost_by_the_total's_error": -0.36}, "some_steps": {"columns": ["fs", "the projectile's depth, Å", "its kinetic energy, eV", "its nearest atom, Å", "the slab's kinetic energy, eV", "the potential energy, eV"], "rows": [[1.2, -2.87, 25.02, "O 3.32", 0.0, -0.03], [7.1, -2.22, 24.83, "O 2.78", 0.0, 0.15], [13.1, -1.57, 23.52, "O 2.30", 0.02, 1.4], [19.4, -0.93, 18.85, "O 1.99", 0.55, 5.52], [22.2, -0.67, 16.07, "O 1.93", 1.37, 7.48], [26.8, -0.3, 12.44, "O 1.92", 3.59, 8.87], [35.6, 0.32, 10.89, "O 2.25", 6.53, 7.42], [44.5, 0.93, 11.26, "O 2.45", 4.69, 8.87], [91.0, 3.18, 2.77, "Si 2.29", 7.46, 13.92], [222.3, 4.34, 0.02, "O 2.51", 6.53, 10.7], [348.3, 4.18, 0.02, "O 2.44", 4.66, 7.21], [516.3, 3.93, 0.04, "O 2.47", 2.22, 5.49]]}}, "the_hardest_collision": {"about": "The step with the greatest force on the projectile, before anything had left. Its potential energy counts from the slab at rest and the projectile far away, and is a single point in each method on r²SCAN's structures.", "fs": 22.2, "depth_Å": -0.67, "nearest_atom": "O", "distance_Å": 1.93, "r²SCAN_force_eV_per_Å": 12.6, "the_projectile's_kinetic_energy_eV": 16.07, "potential_energy_eV": {"r²SCAN": 7.48, "r²SCAN+rVV10": 7.31, "PBEsol": 7.02, "RPBE": 8.21}, "the_methods'_spread": "1.19 eV, which is 5% of the impact's energy"}, "afterwards": {"about": "The slab was relaxed in r²SCAN to forces of 0.06 eV/Å, which can leave a few tenths of an eV of strain. The lasting energy is that of this slab over the untouched slab's and the free projectile's. The other methods' are single points on r²SCAN's structures.", "lasting_energy_eV (negative is downhill)": {"r²SCAN": 2.15, "r²SCAN+rVV10": 1.95, "PBEsol": 2.05, "RPBE": 3.01}, "methods_on_its_sign": "they agree", "the_projectile's_place": "0.69 0.41 -1.73"}, "starting_structure": {"about": "36 atoms at and beneath the first contact, relaxed in r²SCAN. All places are in Cartesian Å, with x and y from the aim, and z from the host's top. The line of flight crosses x = y = 0 at z = 2.00.", "cell": [[6.439, 11.153, 0.0], [-12.878, 0.0, 0.0], [0.0, 0.0, 21.9]], "r²SCAN_gap_on_these_k-points_eV": 6.5, "atoms": ["O 0.97 -1.35 0.00", "O 0.05 3.43 0.00", "O -3.63 0.24 0.00", "O -1.65 -1.47 -0.06", "O 2.03 1.73 -0.06", "O -2.57 3.32 -0.06", "O 2.95 -3.06 -0.06", "O -1.14 1.10 -0.24", "O 3.46 -0.49 -0.24", "O -0.22 -3.68 -0.24", "O 2.54 4.29 -0.24", "Si 2.42 -1.65 -0.63", "Si 1.50 3.14 -0.63", "Si -1.26 -4.83 -0.63", "Si -0.30 -2.12 -0.64", "Si -2.18 -0.05 -0.64", "Si -1.22 2.66 -0.64", "Si 3.38 1.07 -0.64", "Si -4.90 -0.52 -0.64", "O 2.29 -1.74 -2.25", "O 1.37 3.04 -2.25", "O -2.31 -0.15 -2.25", "O -0.27 -1.96 -2.27", "O -1.19 2.82 -2.27", "O 3.41 1.23 -2.27", "O -4.87 -0.36 -2.27", "Si 1.04 -2.06 -3.23", "Si 0.12 2.72 -3.23", "Si -3.56 -0.46 -3.23", "O 0.11 1.24 -3.86", "O 1.03 -3.54 -3.86", "O -3.57 -1.95 -3.86", "O 1.12 -1.05 -4.49", "O -3.48 0.54 -4.49", "O 0.20 3.73 -4.49", "Si 0.72 0.39 -5.09"]}, "run_times": ["r²SCAN relaxation in VASP (126 atoms): 1,041 s on 32 vCPUs (AMD EPYC).", "single points of a free atom or molecule in VASP, in several spin states (r²SCAN) (1 atoms): 32 s on 16 vCPUs (AMD EPYC).", "a leg of a r²SCAN trajectory in VASP, 2 runs (127 atoms): 4,089 to 4,543 s each on 32 vCPUs (AMD EPYC, Intel Xeon).", "r²SCAN relaxation in VASP, after an impact, 2 runs (127 atoms): 1,550 to 2,421 s each on 32 vCPUs (AMD EPYC, Intel Xeon).", "single points in VASP (r²SCAN, r²SCAN+rVV10, PBEsol, RPBE), 3 runs (126 to 127 atoms): 243 to 1,733 s each on 32 vCPUs (AMD EPYC).", "single points of a free atom or molecule in VASP, in several spin states (r²SCAN, r²SCAN+rVV10, PBEsol, RPBE) (1 atoms): 54 s on 16 vCPUs (AMD EPYC).", "r²SCAN single point in VASP, with Bader's charges by critic2 (126 atoms): 209 s on 32 vCPUs (Intel Xeon)."]}